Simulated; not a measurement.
{"formula": "InRh3Te5", "space_group": "P2/m", "property": "plasma frequency and Fermi velocity", "method": {"name": "r²SCAN", "program": "The DFT code and BoltzTraP2 26.3.1", "known_error": "In our tests on 28 metals, its plasma frequencies missed the measured ones by 13% in the median and were mostly too high, most of all in the magnets Fe and FeSn, at 1.7 and 2.6 times the measured."}, "notes": ["BoltzTraP2 interpolated the bands from 1001 irreducible k-points. The sums over the Fermi surface are at 300 K, without spin–orbit coupling. The plasma frequency is Drude's, unscreened. All electrons are taken to have one mean free path λ, which isn't calculated. Correlations that make electrons heavier are left out."], "structure": {"cell": {"a": 5.46, "b": 3.981, "c": 19.497, "beta": 91.43}, "sites": [["In", "2m", 0.2318, 0, 0.2133], ["Rh", "1a", 0, 0, 0], ["Rh", "1h", 0.5, 0.5, 0.5], ["Rh", "2m", 0.0077, 0, 0.664], ["Rh", "2n", 0.4732, 0.5, 0.837], ["Te", "2m", 0.1981, 0, 0.8776], ["Te", "2m", 0.2188, 0, 0.5432], ["Te", "2n", 0.2728, 0.5, 0.7156], ["Te", "2n", 0.2851, 0.5, 0.0472], ["Te", "2n", 0.2853, 0.5, 0.3744]], "relaxed_in": "r²SCAN", "starting_structure": "a guess, made by putting other elements into another crystal's structure, and relaxing or resizing it with learned potentials"}, "values": {"plasma_frequency_eV": 2.13, "rms_fermi_velocity_1e5_m_per_s": 3.16, "resistivity_times_mean_free_path_1e-16_ohm_m2": 37.1, "lowest_plasma_frequency_eV": 1.26, "highest_plasma_frequency_eV": 2.96, "resistivity_times_mean_free_path_along_best_axis_1e-16_ohm_m2": 21.3, "resistivity_times_mean_free_path_along_worst_axis_1e-16_ohm_m2": 87.2}, "ground_state": {"method": "r²SCAN", "program": "dft", "energy_above_hull_meV_per_atom": 0, "magnetic_order": "none"}, "notes_on_the_results": {"notes": ["The plasma frequency is 2.96 eV along b, 1.79 at 12° from the normal to the bc plane and 1.26 at 12° from c, with a root mean square of 2.13. On their own k-mesh, these sums have 0.41 states per eV and atom at the Fermi level.", "The resistivity times λ is 21.3 × 10⁻¹⁶ Ω m² along b, 44.5 at 7° from the normal to the bc plane and 87.2 at 7° from c, with a harmonic mean of 37.1."]}, "run_times": {"this_property": ["r²SCAN single point with band energies, 8 runs (18 atoms, 100 k-points): from 38 s (bands at 53 k-points) to 2.5 min (bands at 320 k-points) on 16 vCPUs, summing to 9.1 min.", "BoltzTraP2, band interpolation and Boltzmann transport, 4 runs (18 atoms, 8 bands): from 3 s (53 irreducible k-points) to 6 s (1,001 irreducible k-points) on 4 vCPUs (AMD EPYC), summing to 15 s.", "Together these used 2.5 vCPU-hours."]}}